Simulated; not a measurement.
{"material": "I-42m Cu₂CdGeTe₄(001) on I-42d AgInS₂(101)", "family": "junctions of semiconductors and insulators", "design": {"substrate": "AgInS2", "film": "Cu2CdGeTe4", "fit": 1}, "method": "One abrupt interface between two stoichiometric slabs in vacuum, at 0 K, with the film strained to the substrate. Indices are on the axes of each space group's standard setting. Each crystal was relaxed beforehand in r²SCAN+rVV10 in VASP. The learned potential PET-MAD ranked its faces and endings, and with D3 chose the arrangement, and but for magnetic metals and some other magnets set the film's thinning and inner displacements and each slab's far face, which DFT holds as they are. r²SCAN+rVV10 in our DFT code (PAW, 480 eV, dipole correction) relaxed up to 6 Å on each side of the interface, and the same atoms of each slab alone, for up to three pairs of endings. The values are those of the pair with the highest work of separation less the cost of its two cuts, which is the potential's less what the bare slabs gain in DFT. Band edges are those of the unstrained bulk crystals in HSE06, plus any spin–orbit shift from r²SCAN in VASP, lined up by the atoms' potentials in each slab's middle, and followed to the interface along any field there.", "check_against_measurements": {"summary": "The valence offsets were compared with published measurements on 103 pairs, whatever face was measured, and the conduction offsets on 40, many of them derived from measured gaps. They were 0.91 and 0.93 eV off (root mean square). Half of the valence offsets were within 0.38 eV, but 19 missed by over 1 eV, and the worst by 3.9 eV. Sorted afterwards, those with a face that is said to be made neutral by a partly filled plane, or with a warning of a field, did no better than predicting no change, and those with a gap of over 6 eV were about 1.2 eV off. The work and the dipole are unchecked. About a fifth of the library was added after this comparison: most of its magnets, ordered alloys and semimetals, every crystal of over 24 atoms, and those with Pr, Nd or a noble gas.", "properties": {"valence offset": {"bar": "missed, with a mean error in a change of 0.92 eV, against a bar of 0.35 and 1.76 for predicting no change", "least_change_taken_as_resolved": "0.95 eV"}, "conduction offset": {"bar": "missed, with a mean error in a change of 0.70 eV, against a bar of 0.35 and 1.42 for predicting no change", "least_change_taken_as_resolved": "0.95 eV"}}}, "warnings": ["Spin–orbit coupling may close or invert Cu₂CdGeTe₄'s gap, which these edges don't allow for, so they may be out by a few tenths of an eV.", "Nothing tests how far the two crystals would react in time, or whether this interface could be grown. Other faces, endings or oxygen contents can give very different values."], "caution": "Some of these results are doubtful; see the notes after them.", "substrate": {"formula": "AgInS2", "space_group": "I-42d", "lattice_lengths_A": [5.877, 5.877, 11.228], "face": "(101)", "cells_in_the_ending": 1, "outer_planes_before_relaxing": "Ag, S at 0.7 Å, Ag at 1.3 Å, S at 2.0 Å", "on_the_relaxed_bare_face": "each element's outermost atom lies at a depth of 0.0 Å for S, 0.6 Å for Ag and 2.1 Å for In", "hse06_gap_eV": 1.45, "r2scan_rvv10_gap_without_spin_orbit_coupling_eV": 0.78, "spin_orbit_coupling_included": true, "bare_ionisation_energy_eV": 6.26, "bare_electron_affinity_eV": 4.8}, "film": {"formula": "Cu2CdGeTe4", "space_group": "I-42m", "lattice_lengths_A": [6.153, 6.153, 11.938], "face": "(001)", "cells_in_the_ending": 1, "outer_planes_before_relaxing": "Cu, Te₂ at 1.3 Å, CdGe at 3.0 Å (the cut goes through a plane of Cu₂, and leaves it partly filled, with Cu)", "on_the_relaxed_bare_face": "each element's outermost atom lies at a depth of 0.0 Å for Cu, 0.1 Å for Te, 1.8 Å for Cd and 1.9 Å for Ge", "note": "The lattice lengths are the unstrained crystal's, and the bare levels the strained film's.", "hse06_gap_eV": 0.53, "r2scan_rvv10_gap_without_spin_orbit_coupling_eV": 0.16, "spin_orbit_coupling_included": true, "bare_ionisation_energy_eV": 4.81, "bare_electron_affinity_eV": 4.28}, "fit": "2 cells of Cu₂CdGeTe₄(001) on 2 of AgInS₂(101), with [010] along [010], in 74.5 Å² and 144 atoms; the film is strained by +3.0% and −4.5% in the plane and +1.2% along its normal", "values": {"valence_offset_eV": 0.84, "conduction_offset_eV": -0.09, "work_of_separation_J_per_m2": 0.48, "shortest_distance_across_A": 2.21, "interface_dipole_eV": -0.61, "alignment": "between types I and II, as the two conduction edges are nearly level"}, "standard_errors": {"work_of_separation_J_per_m2": 0.01, "valence_offset_eV": 0.19, "conduction_offset_eV": 0.19, "interface_dipole_eV": 0.11, "shortest_distance_across_A": 0.04}, "definitions": {"valence_offset_eV": "The film's valence edge less the substrate's.", "conduction_offset_eV": "The film's conduction edge less the substrate's.", "work_of_separation_J_per_m2": "The energy to part the interface into two relaxed slabs, with the film still strained.", "shortest_distance_across_A": "The shortest distance between an atom of the substrate and one of the film.", "interface_dipole_eV": "How far joining raises the film's levels against the substrate's, from where a common vacuum level puts them.", "standard_errors": "Rough allowances for tied endings, a field in a slab, charge in r²SCAN's bands or a semimetal's gap on the k-mesh. They aren't statistical, and leave out the method's own error."}, "search": ["the learned potential PET-MAD, with D3's dispersion, relaxed 32 placings of 2 pairs of endings, and has a work of separation of 0.48 J/m² for this one", "AgInS₂ ends, before relaxing and in one cell of its face, in Ag, S at 0.7 Å, Ag at 1.3 Å, S at 2.0 Å", "Cu₂CdGeTe₄ ends, before relaxing and in one cell of its face, in Cu, Te₂ at 1.3 Å, CdGe at 3.0 Å (the cut goes through a plane of Cu₂, and leaves it partly filled, with Cu)"], "other_endings": ["in the same DFT with AgInS₂ ending in S, In at 0.6 Å, S at 1.2 Å, In at 1.9 Å, which ranks 0.01 J/m² behind: valence offset +1.22 eV, conduction offset +0.29 eV, dipole −0.39 eV and work of separation 0.46 J/m², with a bare ionisation energy of 6.42 eV for AgInS₂ and Cu–S nearest across (its joined cell's furthest atom, of S, moved 0.76 Å; less sure, for charge in r²SCAN's own bands and a rearranged bare slab)", "another pair of endings ties with the first, in this ranking or in the potential's alone, so its values could have come first"], "bonding": "shortest distance across 2.21 Å (Cu–S, the film's atom first); contacts within 1.17 times their covalent radii and 0.7 Å of both atoms' shortest: Cu–S 2.7 per nm² at 2.21–2.22 Å, Cu–Ag 1.3 per nm² at 2.68 Å, Te–Ag 5.4 per nm² at 2.78–3.07 Å", "structure": {"cell_A": [[5.877, 0.0, 0.0], [0.0, 12.673, 0.0], [0.0, 0.0, 64.0]], "symbols": "S In S In S Ag S Ag S In S In S Ag S Ag S In S In S Ag S Ag S In S In S Ag S Ag S In S In S Ag S Ag S In S In S Ag S Ag S In S In S Ag S Ag S In S In S Ag S Ag S In S In S Ag S Ag S In S In S Ag S Ag Cu Te Te Cd Ge Te Te Cu Cu Te Te Cd Ge Te Te Cu Cu Te Te Cd Ge Te Te Cu Cu Te Te Cd Ge Te Te Cu Cu Te Te Cd Ge Te Te Cu Cu Te Te Cd Ge Te Te Cu Cu Te Te Cd Ge Te Te Cu Cu Te Te Cd Ge Te Te Cu", "substrate_atoms": 80, "positions_from_the_learned_potential_A": [[1.34, 4.84, 7.71], [3.32, 0.31, 8.91], [4.41, 2.44, 8.61], [2.95, 4.23, 9.43], [4.25, 6.24, 10.22], [5.68, 1.95, 10.73], [1.56, 3.68, 11.44], [0.02, 5.59, 12.06], [4.41, 1.24, 12.81], [2.94, 3.13, 13.41], [4.35, 5.06, 14.06], [5.88, 0.65, 14.71], [1.47, 2.54, 15.31], [5.88, 4.5, 16.01], [4.47, 0.09, 16.66], [2.94, 2.01, 17.31], [4.41, 3.96, 18.02], [2.94, 5.86, 18.62], [1.41, 1.45, 19.27], [5.88, 3.37, 19.92], [1.47, 5.27, 20.52], [2.94, 0.89, 21.22], [4.47, 2.81, 21.87], [2.94, 4.74, 22.52], [1.47, 0.35, 23.23], [5.88, 2.25, 23.82], [1.41, 4.17, 24.47], [5.88, 6.1, 25.12], [4.41, 1.66, 25.72], [2.94, 3.61, 26.43], [4.47, 5.54, 27.08], [5.76, 1.03, 27.8], [1.37, 3.05, 28.31], [5.78, 4.87, 29.07], [4.2, 0.61, 29.76], [2.69, 2.52, 30.32], [4.13, 4.45, 30.88], [5.84, 12.41, 31.41], [0.87, 2.16, 31.92], [4.72, 3.19, 33.09], [4.28, 11.18, 7.71], [0.38, 6.65, 8.91], [1.47, 8.78, 8.61], [0.01, 10.57, 9.43], [1.31, 12.58, 10.22], [2.74, 8.29, 10.73], [4.5, 10.02, 11.44], [2.96, 11.93, 12.06], [1.47, 7.57, 12.81], [5.88, 9.47, 13.41], [1.41, 11.4, 14.06], [2.94, 6.98, 14.71], [4.41, 8.88, 15.31], [2.94, 10.83, 16.01], [1.53, 6.42, 16.66], [5.88, 8.35, 17.31], [1.47, 10.3, 18.02], [5.88, 12.2, 18.62], [4.35, 7.78, 19.27], [2.94, 9.71, 19.92], [4.41, 11.61, 20.52], [5.88, 7.22, 21.22], [1.53, 9.15, 21.87], [5.88, 11.07, 22.52], [4.41, 6.69, 23.23], [2.94, 8.59, 23.82], [4.35, 10.51, 24.47], [2.94, 12.43, 25.12], [1.47, 8.0, 25.72], [5.88, 9.95, 26.43], [1.53, 11.87, 27.08], [2.99, 7.5, 27.72], [4.47, 9.45, 28.45], [2.95, 11.32, 29.01], [1.41, 6.81, 29.6], [0.17, 8.82, 30.26], [1.7, 10.65, 31.06], [3.24, 6.84, 31.28], [4.91, 8.31, 32.31], [3.64, 10.52, 32.8], [4.01, 3.73, 56.29], [2.24, 11.69, 56.16], [5.8, 2.11, 56.17], [4.02, 0.57, 54.58], [1.08, 3.73, 54.47], [5.53, 11.56, 52.84], [2.5, 2.24, 52.84], [1.08, 0.57, 51.52], [4.01, 3.74, 51.46], [5.41, 2.05, 50.13], [2.62, 11.76, 50.13], [1.08, 3.73, 48.47], [4.02, 0.56, 48.47], [2.62, 2.05, 46.81], [5.42, 11.75, 46.81], [4.02, 3.74, 45.48], [1.08, 0.57, 45.42], [2.47, 11.55, 44.09], [5.55, 2.25, 44.09], [4.02, 0.56, 42.43], [1.08, 3.73, 42.43], [5.56, 11.55, 40.77], [2.48, 2.25, 40.77], [1.08, 0.57, 39.44], [4.01, 3.74, 39.38], [5.47, 2.08, 38.05], [2.61, 11.75, 38.04], [1.13, 3.76, 36.34], [4.06, 0.58, 36.44], [2.79, 2.07, 34.75], [5.34, 11.74, 34.68], [0.91, 0.8, 33.65], [4.01, 10.07, 56.29], [2.24, 5.35, 56.16], [5.8, 8.45, 56.17], [4.02, 6.9, 54.58], [1.08, 10.07, 54.47], [5.53, 5.23, 52.84], [2.5, 8.58, 52.84], [1.08, 6.9, 51.52], [4.01, 10.07, 51.46], [5.41, 8.39, 50.13], [2.62, 5.42, 50.13], [1.08, 10.07, 48.47], [4.02, 6.9, 48.47], [2.62, 8.38, 46.81], [5.42, 5.42, 46.81], [4.02, 10.07, 45.48], [1.08, 6.9, 45.42], [2.47, 5.22, 44.09], [5.55, 8.59, 44.09], [4.02, 6.9, 42.43], [1.08, 10.07, 42.43], [5.56, 5.22, 40.77], [2.48, 8.59, 40.77], [1.08, 6.9, 39.44], [4.01, 10.07, 39.38], [5.35, 8.35, 38.05], [2.6, 5.4, 38.07], [1.0, 10.07, 36.43], [3.92, 6.89, 36.37], [2.54, 8.47, 34.75], [5.38, 5.41, 34.76], [0.53, 7.45, 33.69]], "relaxed_positions_A": [[1.34, 4.84, 7.71], [3.32, 0.31, 8.91], [4.41, 2.44, 8.61], [2.95, 4.23, 9.43], [4.25, 6.24, 10.22], [5.68, 1.95, 10.73], [1.56, 3.68, 11.44], [0.02, 5.59, 12.06], [4.41, 1.24, 12.81], [2.94, 3.13, 13.41], [4.35, 5.06, 14.06], [5.88, 0.65, 14.71], [1.47, 2.54, 15.31], [5.88, 4.5, 16.01], [4.47, 0.09, 16.66], [2.94, 2.01, 17.31], [4.41, 3.96, 18.02], [2.94, 5.86, 18.62], [1.41, 1.45, 19.27], [5.88, 3.37, 19.92], [1.47, 5.27, 20.52], [2.94, 0.89, 21.22], [4.47, 2.81, 21.87], [2.94, 4.74, 22.52], [1.47, 0.35, 23.23], [5.88, 2.25, 23.82], [1.41, 4.17, 24.47], [5.88, 6.1, 25.12], [4.41, 1.66, 25.72], [2.94, 3.61, 26.43], [4.47, 5.54, 27.08], [5.77, 1.05, 27.8], [1.38, 3.05, 28.31], [5.79, 4.88, 29.08], [4.2, 0.6, 29.75], [2.69, 2.52, 30.34], [4.14, 4.46, 30.89], [5.87, 12.39, 31.39], [0.83, 2.13, 31.88], [4.71, 3.17, 33.09], [4.28, 11.18, 7.71], [0.38, 6.65, 8.91], [1.47, 8.78, 8.61], [0.01, 10.57, 9.43], [1.31, 12.58, 10.22], [2.74, 8.29, 10.73], [4.5, 10.02, 11.44], [2.96, 11.93, 12.06], [1.47, 7.57, 12.81], [5.88, 9.47, 13.41], [1.41, 11.4, 14.06], [2.94, 6.98, 14.71], [4.41, 8.88, 15.31], [2.94, 10.83, 16.01], [1.53, 6.42, 16.66], [5.88, 8.35, 17.31], [1.47, 10.3, 18.02], [5.88, 12.2, 18.62], [4.35, 7.78, 19.27], [2.94, 9.71, 19.92], [4.41, 11.61, 20.52], [5.88, 7.22, 21.22], [1.53, 9.15, 21.87], [5.88, 11.07, 22.52], [4.41, 6.69, 23.23], [2.94, 8.59, 23.82], [4.35, 10.51, 24.47], [2.94, 12.43, 25.12], [1.47, 8.0, 25.72], [5.88, 9.95, 26.43], [1.53, 11.87, 27.08], [2.99, 7.49, 27.72], [4.47, 9.44, 28.45], [2.96, 11.31, 29.0], [1.43, 6.8, 29.61], [0.17, 8.82, 30.27], [1.72, 10.63, 31.05], [3.22, 6.83, 31.34], [4.9, 8.31, 32.32], [3.65, 10.53, 32.78], [4.02, 3.73, 56.29], [2.24, 11.69, 56.16], [5.8, 2.11, 56.17], [4.02, 0.56, 54.58], [1.08, 3.72, 54.47], [5.54, 11.56, 52.84], [2.51, 2.24, 52.84], [1.08, 0.56, 51.51], [4.02, 3.73, 51.46], [5.41, 2.04, 50.12], [2.62, 11.75, 50.12], [1.08, 3.73, 48.47], [4.02, 0.56, 48.46], [2.63, 2.04, 46.81], [5.42, 11.75, 46.81], [4.02, 3.73, 45.48], [1.08, 0.56, 45.42], [2.48, 11.55, 44.08], [5.56, 2.25, 44.08], [4.02, 0.56, 42.43], [1.08, 3.73, 42.43], [5.56, 11.55, 40.77], [2.48, 2.24, 40.77], [1.08, 0.56, 39.44], [4.02, 3.73, 39.38], [5.48, 2.07, 38.06], [2.61, 11.75, 38.04], [1.12, 3.76, 36.35], [4.07, 0.57, 36.44], [2.79, 2.07, 34.77], [5.34, 11.74, 34.65], [0.92, 0.82, 33.65], [4.02, 10.06, 56.29], [2.24, 5.35, 56.16], [5.8, 8.44, 56.17], [4.02, 6.9, 54.58], [1.08, 10.06, 54.47], [5.54, 5.22, 52.84], [2.51, 8.57, 52.84], [1.08, 6.9, 51.51], [4.02, 10.07, 51.46], [5.41, 8.38, 50.12], [2.62, 5.41, 50.12], [1.08, 10.06, 48.47], [4.02, 6.89, 48.46], [2.63, 8.38, 46.81], [5.42, 5.41, 46.81], [4.02, 10.07, 45.48], [1.08, 6.9, 45.42], [2.48, 5.21, 44.08], [5.56, 8.58, 44.08], [4.02, 6.89, 42.43], [1.08, 10.06, 42.43], [5.56, 5.21, 40.77], [2.48, 8.58, 40.77], [1.08, 6.9, 39.44], [4.02, 10.07, 39.38], [5.36, 8.36, 38.05], [2.61, 5.4, 38.07], [0.99, 10.07, 36.42], [3.92, 6.89, 36.36], [2.53, 8.47, 34.75], [5.36, 5.4, 34.75], [0.52, 7.46, 33.72]], "largest_force_eV_per_A": 0.044}, "notes_on_the_results": {"known_limit": "Our DFT code often warns that a k-mesh, which is shifted off Γ, lacks the crystal's symmetry. For 107 bulk crystals with that warning, the HSE06 gaps were within 0.1 eV of VASP's. Its effect on the slabs is untested. ", "warnings": ["Cu₂CdGeTe₄'s bare levels, and so the dipole, are those of its partly filled plane, and may be far from a real surface's. So may the line-up, where the crystals hardly bond.", "The joined cell has rearranged, moving an atom of Ag in AgInS₂ by 1.4 Å, and another search could end elsewhere.", "Alone, the slab of Cu₂CdGeTe₄ has rearranged, moving an atom of Cu by 1.2 Å. Its bare levels are that slab's, and the work is measured against it."]}, "run_times": ["structure search with the learned potential PET-MAD and D3 (144 atoms): 290 s on 16 vCPUs (AMD EPYC).", "r²SCAN+rVV10 potentials and edges of a bulk crystal in our DFT code, 2 runs (8 atoms): 7 s each on 16 vCPUs (AMD EPYC).", "HSE06 band edges of a bulk crystal in our DFT code, 2 runs (8 atoms): 20 to 37 s each on 16 vCPUs (AMD EPYC).", "r²SCAN+rVV10 relaxation of a slab in our DFT code, 5 runs (64 to 144 atoms): 46 to 904 s each on 16 vCPUs (AMD EPYC, Intel Xeon).", "r²SCAN+rVV10 single point of a slab in our DFT code, 5 runs (64 to 144 atoms): 37 to 325 s each on 16 vCPUs (AMD EPYC, Intel Xeon)."]}